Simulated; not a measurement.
{"material": "R3m InGaZnO₄(11-20) on Fm-3m BaF₂(111)", "family": "junctions of semiconductors and insulators", "design": {"substrate": "BaF2", "film": "InGaZnO4", "fit": 1}, "method": "One abrupt interface between two stoichiometric slabs in vacuum, at 0 K, with the film strained to the substrate. Indices are on the axes of each space group's standard setting. Each crystal was relaxed beforehand in r²SCAN+rVV10 in VASP. The learned potential PET-MAD ranked its faces and endings, and with D3 chose the arrangement, and but for magnetic metals and some other magnets set the film's thinning and inner displacements and each slab's far face, which DFT holds as they are. r²SCAN+rVV10 in our DFT code (PAW, 480 eV, dipole correction) relaxed up to 6 Å on each side of the interface, and the same atoms of each slab alone, for up to three pairs of endings. The values are those of the pair with the highest work of separation less the cost of its two cuts, which is the potential's less what the bare slabs gain in DFT. Band edges are those of the unstrained bulk crystals in HSE06, plus any spin–orbit shift from r²SCAN in VASP, lined up by the atoms' potentials in each slab's middle, and followed to the interface along any field there.", "check_against_measurements": {"summary": "The valence offsets were compared with published measurements on 103 pairs, whatever face was measured, and the conduction offsets on 40, many of them derived from measured gaps. They were 0.91 and 0.93 eV off (root mean square). Half of the valence offsets were within 0.38 eV, but 19 missed by over 1 eV, and the worst by 3.9 eV. Sorted afterwards, those with a face that is said to be made neutral by a partly filled plane, or with a warning of a field, did no better than predicting no change, and those with a gap of over 6 eV were about 1.2 eV off. The work and the dipole are unchecked. About a fifth of the library was added after this comparison: most of its magnets, ordered alloys and semimetals, every crystal of over 24 atoms, and those with Pr, Nd or a noble gas.", "properties": {"valence offset": {"bar": "missed, with a mean error in a change of 0.92 eV, against a bar of 0.35 and 1.76 for predicting no change", "least_change_taken_as_resolved": "0.95 eV"}, "conduction offset": {"bar": "missed, with a mean error in a change of 0.70 eV, against a bar of 0.35 and 1.42 for predicting no change", "least_change_taken_as_resolved": "0.95 eV"}}}, "known_limit": "Our DFT code often warns that a k-mesh, which is shifted off Γ, lacks the crystal's symmetry. For 107 bulk crystals with that warning, the HSE06 gaps were within 0.1 eV of VASP's. Its effect on the slabs is untested.", "warnings": ["InGaZnO₄ is a small ordered cell, which stands for a crystal whose mixed atoms are usually disordered. Its gap and band edges may differ from a random one's by a few tenths of an eV.", "Nothing tests how far the two crystals would react in time, or whether this interface could be grown. Other faces, endings or oxygen contents can give very different values."], "substrate": {"formula": "BaF2", "space_group": "Fm-3m", "lattice_lengths_A": [6.155, 6.155, 6.155], "face": "(111)", "cells_in_the_ending": 1, "outer_planes_before_relaxing": "F, Ba at 0.9 Å, F at 1.8 Å", "on_the_relaxed_bare_face": "each element's outermost atom lies at a depth of 0.0 Å for F and 0.8 Å for Ba", "hse06_gap_eV": 8.84, "r2scan_rvv10_gap_without_spin_orbit_coupling_eV": 7.31, "spin_orbit_coupling_included": true, "bare_ionisation_energy_eV": 8.96, "bare_electron_affinity_eV": 0.12}, "film": {"formula": "InGaZnO4", "space_group": "R3m", "lattice_lengths_A": [3.31, 3.31, 25.721], "face": "(11-20)", "cells_in_the_ending": 1, "outer_planes_before_relaxing": "InGaZnO₄, InGaZnO₄ at 1.7 Å", "on_the_relaxed_bare_face": "each element's outermost atom lies at a depth of 0.0 Å for O, 0.3 Å for In, 0.3 Å for Ga and 0.4 Å for Zn", "note": "The lattice lengths are the unstrained crystal's, and the bare levels the strained film's.", "hse06_gap_eV": 2.99, "r2scan_rvv10_gap_without_spin_orbit_coupling_eV": 1.71, "spin_orbit_coupling_included": true, "bare_ionisation_energy_eV": 7.16, "bare_electron_affinity_eV": 4.18}, "fit": "2 cells of InGaZnO₄(11-20) on 6 of BaF₂(111), with [1-10-1] along [10-1], in 98.4 Å² and 262 atoms; the film is strained by +1.7% and −1.6% in the plane and +0.1% along its normal", "values": {"valence_offset_eV": 2.96, "conduction_offset_eV": -2.89, "work_of_separation_J_per_m2": 0.9, "shortest_distance_across_A": 1.98, "interface_dipole_eV": 1.17, "alignment": "straddling (type I), with the lower conduction edge in InGaZnO₄ and the higher valence edge in InGaZnO₄"}, "standard_errors": {}, "definitions": {"valence_offset_eV": "The film's valence edge less the substrate's.", "conduction_offset_eV": "The film's conduction edge less the substrate's.", "work_of_separation_J_per_m2": "The energy to part the interface into two relaxed slabs, with the film still strained.", "shortest_distance_across_A": "The shortest distance between an atom of the substrate and one of the film.", "interface_dipole_eV": "How far joining raises the film's levels against the substrate's, from where a common vacuum level puts them."}, "search": ["the learned potential PET-MAD, with D3's dispersion, relaxed 32 placings, and has a work of separation of 0.92 J/m² for this one", "BaF₂ ends, before relaxing and in one cell of its face, in F, Ba at 0.9 Å, F at 1.8 Å", "InGaZnO₄ ends, before relaxing and in one cell of its face, in InGaZnO₄, InGaZnO₄ at 1.7 Å"], "other_endings": [], "bonding": "shortest distance across 1.98 Å (Ga–F, the film's atom first); contacts within 1.17 times their covalent radii and 0.7 Å of both atoms' shortest: Ga–F 2.0 per nm² at 1.98–2.01 Å, In–F 2.0 per nm² at 2.19–2.23 Å, O–Ba 6.1 per nm² at 2.71–3.18 Å", "structure": {"cell_A": [[-8.705, 0.0, 0.0], [2.176, -11.308, 0.0], [0.0, 0.0, 51.2]], "symbols": "F Ba F F Ba F F Ba F F Ba F F Ba F F Ba F F Ba F F Ba F F Ba F F Ba F F Ba F F Ba F F Ba F F Ba F F Ba F F Ba F F Ba F F Ba F F Ba F F Ba F F Ba F F Ba F F Ba F F Ba F F Ba F F Ba F F Ba F F Ba F F Ba F F Ba F F Ba F F Ba F F Ba F F Ba F F Ba F F Ba F Zn In Ga O O O O Zn In Ga O O O O Zn In Ga O O O O Zn In Ga O O O O Zn In Ga O O O O Zn In Ga O O O O Zn In Ga O O O O Zn In Ga O O O O Zn In Ga O O O O Zn In Ga O O O O Zn In Ga O O O O Zn In Ga O O O O Zn In Ga O O O O Zn In Ga O O O O Zn In Ga O O O O Zn In Ga O O O O Zn In Ga O O O O Zn In Ga O O O O Zn In Ga O O O O Zn In Ga O O O O Zn In Ga O O O O Zn In Ga O O O O", "substrate_atoms": 108, "positions_from_the_learned_potential_A": [[-4.35, -7.54, 6.61], [-2.18, -6.29, 7.44], [-4.35, -5.03, 8.34], [-2.18, -6.28, 10.08], [-4.36, -5.03, 10.99], [-4.35, -7.54, 11.89], [-4.35, -5.03, 13.67], [-4.35, -7.54, 14.56], [-2.18, -6.28, 15.45], [-4.35, -7.54, 17.22], [-2.18, -6.28, 18.11], [-4.35, -5.03, 19.0], [-2.18, -6.28, 20.78], [-4.35, -5.03, 21.66], [-4.35, -7.51, 22.64], [-4.26, -4.98, 24.32], [-4.3, -7.34, 25.39], [-1.65, -5.99, 26.32], [-6.53, -3.77, 6.61], [-4.36, -2.52, 7.44], [-6.53, -1.26, 8.34], [-4.35, -2.51, 10.08], [-6.53, -1.26, 10.99], [-6.53, -3.77, 11.89], [-6.53, -1.26, 13.67], [-6.53, -3.77, 14.56], [-4.35, -2.51, 15.45], [-6.53, -3.77, 17.22], [-4.35, -2.51, 18.11], [-6.53, -1.26, 19.0], [-4.35, -2.51, 20.78], [-6.56, -1.27, 21.64], [-6.53, -3.79, 22.59], [-6.64, -1.33, 24.31], [-6.63, -3.87, 25.23], [-4.31, -2.8, 26.03], [0.0, -7.54, 6.61], [-6.53, -6.29, 7.44], [-0.0, -5.03, 8.34], [-6.53, -6.28, 10.08], [-0.0, -5.03, 10.99], [0.0, -7.54, 11.89], [0.0, -5.03, 13.67], [0.0, -7.54, 14.56], [-6.53, -6.28, 15.45], [0.0, -7.54, 17.22], [-6.53, -6.28, 18.11], [0.0, -5.03, 19.0], [-6.53, -6.28, 20.78], [0.0, -5.06, 21.64], [0.01, -7.58, 22.64], [-0.01, -5.06, 24.25], [0.04, -7.63, 25.33], [-6.55, -6.31, 25.96], [-2.18, -3.77, 6.61], [-0.0, -2.52, 7.44], [-2.18, -1.26, 8.34], [0.0, -2.51, 10.08], [-2.18, -1.26, 10.99], [-2.18, -3.77, 11.89], [-2.18, -1.26, 13.67], [-2.18, -3.77, 14.56], [0.0, -2.51, 15.45], [-2.18, -3.77, 17.22], [0.0, -2.51, 18.11], [-2.18, -1.26, 19.0], [0.0, -2.51, 20.78], [-2.17, -1.23, 21.63], [-2.15, -3.75, 22.51], [-2.15, -1.24, 24.29], [-2.05, -3.66, 25.1], [0.07, -2.37, 26.16], [-4.35, -0.0, 6.61], [-0.0, -10.06, 7.44], [-2.18, -8.8, 8.34], [0.0, -10.05, 10.08], [-2.18, -8.8, 10.99], [-4.35, 0.0, 11.89], [-2.18, -8.8, 13.67], [-4.35, 0.0, 14.56], [0.0, -10.05, 15.45], [-4.35, 0.0, 17.22], [0.0, -10.05, 18.11], [-2.18, -8.8, 19.0], [0.0, -10.05, 20.78], [-2.19, -8.79, 21.71], [-4.39, -0.02, 22.55], [-2.19, -8.78, 24.44], [-4.49, -0.22, 25.16], [-0.2, -10.39, 26.01], [-8.7, -0.0, 6.61], [-4.36, -10.06, 7.44], [-6.53, -8.8, 8.34], [-4.35, -10.05, 10.08], [-6.53, -8.8, 10.99], [0.0, 0.0, 11.89], [-6.53, -8.8, 13.67], [0.0, 0.0, 14.56], [-4.35, -10.05, 15.45], [0.0, 0.0, 17.22], [-4.35, -10.05, 18.11], [-6.53, -8.8, 19.0], [-4.35, -10.05, 20.78], [-6.51, -8.79, 21.71], [-6.53, -11.28, 22.62], [-6.46, -8.79, 24.44], [-6.5, -11.24, 25.32], [-4.22, -9.99, 26.16], [-6.72, -8.57, 44.22], [-4.45, -3.7, 44.32], [-1.61, -4.85, 44.31], [-2.25, -3.09, 44.43], [0.21, -4.65, 44.54], [-3.35, -5.48, 44.59], [-4.95, -8.03, 44.48], [-7.61, -5.5, 42.92], [-4.3, -6.61, 42.92], [-0.97, -7.81, 42.83], [-1.31, -5.95, 42.76], [0.97, -7.5, 42.94], [-3.98, -2.52, 42.6], [-5.67, -4.96, 42.92], [-7.09, -8.3, 41.16], [-4.93, -3.78, 41.16], [-1.55, -5.01, 41.15], [-1.79, -3.12, 41.17], [0.43, -4.64, 41.21], [-3.47, -5.4, 41.19], [-5.2, -7.73, 41.18], [-7.61, -5.46, 39.53], [-4.31, -6.58, 39.53], [-1.0, -7.85, 39.53], [-1.35, -5.96, 39.53], [0.92, -7.44, 39.53], [-3.99, -2.61, 39.53], [-5.71, -4.92, 39.53], [-7.07, -8.28, 37.87], [-4.86, -3.76, 37.87], [-1.55, -5.02, 37.87], [-1.89, -3.14, 37.87], [0.38, -4.61, 37.87], [-3.45, -5.43, 37.87], [-5.17, -7.75, 37.87], [-7.61, -5.46, 36.21], [-4.31, -6.58, 36.21], [-1.0, -7.85, 36.21], [-1.35, -5.96, 36.21], [0.92, -7.44, 36.21], [-3.99, -2.61, 36.21], [-5.71, -4.92, 36.21], [-7.07, -8.28, 34.55], [-4.86, -3.76, 34.55], [-1.55, -5.02, 34.56], [-1.89, -3.14, 34.56], [0.38, -4.61, 34.55], [-3.45, -5.43, 34.55], [-5.17, -7.75, 34.55], [-7.61, -5.46, 32.9], [-4.31, -6.58, 32.9], [-1.0, -7.85, 32.9], [-1.35, -5.96, 32.9], [0.92, -7.44, 32.9], [-3.99, -2.61, 32.9], [-5.71, -4.92, 32.9], [-7.08, -8.29, 31.29], [-4.91, -3.77, 31.27], [-1.55, -5.01, 31.26], [-1.81, -3.12, 31.25], [0.4, -4.65, 31.21], [-3.46, -5.4, 31.26], [-5.19, -7.74, 31.23], [-7.59, -5.44, 29.49], [-4.28, -6.57, 29.54], [-0.98, -7.83, 29.6], [-1.38, -5.99, 29.65], [0.97, -7.46, 29.54], [-3.96, -2.49, 29.79], [-5.68, -4.92, 29.57], [-6.65, -8.5, 28.37], [-4.49, -3.64, 28.09], [-1.62, -5.02, 28.04], [-2.17, -3.2, 27.99], [0.24, -4.7, 27.89], [-3.51, -5.45, 27.87], [-4.91, -7.96, 27.96], [-7.81, -2.92, 44.22], [-3.36, -9.36, 44.32], [-0.52, -10.5, 44.31], [-1.16, -8.74, 44.43], [1.3, -10.31, 44.54], [-2.26, -11.13, 44.59], [-6.03, -2.38, 44.48], [-6.52, -11.15, 42.92], [-5.39, -0.96, 42.92], [-2.06, -2.16, 42.83], [-2.4, -0.3, 42.76], [-0.11, -1.84, 42.94], [-2.89, -8.17, 42.6], [-4.59, -10.61, 42.92], [-8.17, -2.65, 41.16], [-3.84, -9.43, 41.16], [-0.46, -10.67, 41.15], [-0.7, -8.77, 41.17], [1.52, -10.3, 41.21], [-2.38, -11.05, 41.19], [-6.29, -2.08, 41.18], [-6.52, -11.11, 39.53], [-5.4, -0.93, 39.53], [-2.09, -2.19, 39.53], [-2.44, -0.31, 39.53], [-0.17, -1.78, 39.53], [-2.9, -8.26, 39.53], [-4.62, -10.57, 39.53], [-8.16, -2.63, 37.87], [-3.77, -9.41, 37.87], [-0.46, -10.68, 37.87], [-0.8, -8.79, 37.87], [1.47, -10.26, 37.87], [-2.36, -11.09, 37.87], [-6.25, -2.09, 37.87], [-6.52, -11.11, 36.21], [-5.4, -0.93, 36.21], [-2.09, -2.19, 36.21], [-2.44, -0.31, 36.21], [-0.17, -1.78, 36.21], [-2.9, -8.26, 36.21], [-4.62, -10.57, 36.21], [-8.16, -2.63, 34.55], [-3.77, -9.41, 34.55], [-0.46, -10.68, 34.56], [-0.8, -8.79, 34.56], [1.47, -10.26, 34.55], [-2.36, -11.09, 34.55], [-6.25, -2.09, 34.55], [-6.52, -11.11, 32.9], [-5.4, -0.93, 32.9], [-2.09, -2.19, 32.9], [-2.44, -0.31, 32.9], [-0.17, -1.78, 32.9], [-2.9, -8.26, 32.9], [-4.62, -10.57, 32.9], [-8.17, -2.66, 31.26], [-3.81, -9.43, 31.28], [-0.46, -10.69, 31.24], [-0.71, -8.79, 31.26], [1.51, -10.28, 31.24], [-2.37, -11.07, 31.22], [-6.29, -2.08, 31.26], [-6.52, -11.16, 29.58], [-5.43, -0.98, 29.51], [-2.06, -2.17, 29.57], [-2.33, -0.27, 29.59], [-0.14, -1.82, 29.53], [-2.89, -8.22, 29.79], [-4.59, -10.61, 29.54], [-8.02, -2.85, 28.11], [-3.4, -9.44, 28.12], [-0.42, -10.46, 28.0], [-1.08, -8.7, 27.95], [1.48, -10.25, 27.93], [-2.2, -11.16, 27.87], [-6.16, -2.35, 27.97]], "relaxed_positions_A": [[-4.35, -7.54, 6.61], [-2.18, -6.29, 7.44], [-4.35, -5.03, 8.34], [-2.18, -6.28, 10.08], [-4.36, -5.03, 10.99], [-4.35, -7.54, 11.89], [-4.35, -5.03, 13.67], [-4.35, -7.54, 14.56], [-2.18, -6.28, 15.45], [-4.35, -7.54, 17.22], [-2.18, -6.28, 18.11], [-4.35, -5.03, 19.0], [-2.18, -6.28, 20.78], [-4.35, -5.02, 21.66], [-4.34, -7.51, 22.63], [-4.26, -4.97, 24.31], [-4.3, -7.34, 25.37], [-1.65, -6.0, 26.3], [-6.53, -3.77, 6.61], [-4.36, -2.52, 7.44], [-6.53, -1.26, 8.34], [-4.35, -2.51, 10.08], [-6.53, -1.26, 10.99], [-6.53, -3.77, 11.89], [-6.53, -1.26, 13.67], [-6.53, -3.77, 14.56], [-4.35, -2.51, 15.45], [-6.53, -3.77, 17.22], [-4.35, -2.51, 18.11], [-6.53, -1.26, 19.0], [-4.35, -2.51, 20.78], [-6.56, -1.27, 21.65], [-6.54, -3.79, 22.58], [-6.65, -1.34, 24.3], [-6.64, -3.87, 25.22], [-4.31, -2.8, 26.02], [0.0, -7.54, 6.61], [-6.53, -6.29, 7.44], [-0.0, -5.03, 8.34], [-6.53, -6.28, 10.08], [-0.0, -5.03, 10.99], [0.0, -7.54, 11.89], [0.0, -5.03, 13.67], [0.0, -7.54, 14.56], [-6.53, -6.28, 15.45], [0.0, -7.54, 17.22], [-6.53, -6.28, 18.11], [0.0, -5.03, 19.0], [-6.53, -6.28, 20.78], [0.01, -5.06, 21.64], [0.01, -7.59, 22.64], [-0.02, -5.07, 24.24], [0.04, -7.65, 25.32], [-6.55, -6.32, 25.92], [-2.18, -3.77, 6.61], [-0.0, -2.52, 7.44], [-2.18, -1.26, 8.34], [0.0, -2.51, 10.08], [-2.18, -1.26, 10.99], [-2.18, -3.77, 11.89], [-2.18, -1.26, 13.67], [-2.18, -3.77, 14.56], [0.0, -2.51, 15.45], [-2.18, -3.77, 17.22], [0.0, -2.51, 18.11], [-2.18, -1.26, 19.0], [0.0, -2.51, 20.78], [-2.17, -1.23, 21.64], [-2.15, -3.74, 22.5], [-2.15, -1.23, 24.29], [-2.05, -3.66, 25.1], [0.07, -2.38, 26.15], [-4.35, -0.0, 6.61], [-0.0, -10.06, 7.44], [-2.18, -8.8, 8.34], [0.0, -10.05, 10.08], [-2.18, -8.8, 10.99], [-4.35, 0.0, 11.89], [-2.18, -8.8, 13.67], [-4.35, 0.0, 14.56], [0.0, -10.05, 15.45], [-4.35, 0.0, 17.22], [0.0, -10.05, 18.11], [-2.18, -8.8, 19.0], [0.0, -10.05, 20.78], [-2.19, -8.79, 21.72], [-4.38, -0.02, 22.54], [-2.2, -8.8, 24.43], [-4.49, -0.23, 25.16], [-0.21, -10.38, 26.0], [-8.7, -0.0, 6.61], [-4.36, -10.06, 7.44], [-6.53, -8.8, 8.34], [-4.35, -10.05, 10.08], [-6.53, -8.8, 10.99], [0.0, 0.0, 11.89], [-6.53, -8.8, 13.67], [0.0, 0.0, 14.56], [-4.35, -10.05, 15.45], [0.0, 0.0, 17.22], [-4.35, -10.05, 18.11], [-6.53, -8.8, 19.0], [-4.35, -10.05, 20.78], [-6.51, -8.79, 21.71], [-6.53, -11.28, 22.62], [-6.45, -8.79, 24.42], [-6.5, -11.24, 25.32], [-4.23, -9.99, 26.15], [-6.72, -8.57, 44.2], [-4.45, -3.7, 44.31], [-1.61, -4.84, 44.3], [-2.25, -3.09, 44.42], [0.21, -4.65, 44.53], [-3.35, -5.48, 44.58], [-4.95, -8.03, 44.47], [-7.61, -5.5, 42.91], [-4.3, -6.61, 42.91], [-0.97, -7.81, 42.82], [-1.31, -5.95, 42.75], [0.97, -7.49, 42.93], [-3.98, -2.52, 42.58], [-5.67, -4.96, 42.91], [-7.09, -8.3, 41.15], [-4.93, -3.78, 41.14], [-1.55, -5.01, 41.14], [-1.79, -3.12, 41.16], [0.43, -4.64, 41.2], [-3.47, -5.39, 41.18], [-5.2, -7.73, 41.17], [-7.61, -5.46, 39.51], [-4.31, -6.58, 39.51], [-1.0, -7.85, 39.51], [-1.35, -5.96, 39.51], [0.92, -7.43, 39.51], [-3.99, -2.61, 39.51], [-5.71, -4.92, 39.51], [-7.07, -8.28, 37.86], [-4.86, -3.76, 37.86], [-1.55, -5.02, 37.86], [-1.89, -3.14, 37.86], [0.38, -4.61, 37.86], [-3.45, -5.43, 37.86], [-5.17, -7.75, 37.86], [-7.61, -5.46, 36.2], [-4.31, -6.58, 36.2], [-1.0, -7.85, 36.2], [-1.35, -5.96, 36.2], [0.92, -7.43, 36.2], [-3.99, -2.61, 36.2], [-5.71, -4.92, 36.2], [-7.07, -8.28, 34.54], [-4.86, -3.76, 34.54], [-1.55, -5.02, 34.54], [-1.89, -3.14, 34.54], [0.38, -4.61, 34.54], [-3.45, -5.43, 34.54], [-5.17, -7.75, 34.54], [-7.61, -5.46, 32.88], [-4.31, -6.58, 32.88], [-1.0, -7.85, 32.89], [-1.35, -5.96, 32.89], [0.92, -7.43, 32.89], [-3.99, -2.61, 32.88], [-5.71, -4.92, 32.88], [-7.07, -8.29, 31.28], [-4.92, -3.77, 31.26], [-1.55, -5.01, 31.25], [-1.81, -3.12, 31.24], [0.4, -4.65, 31.2], [-3.46, -5.4, 31.24], [-5.18, -7.74, 31.22], [-7.58, -5.44, 29.48], [-4.28, -6.57, 29.53], [-0.98, -7.83, 29.59], [-1.38, -5.99, 29.64], [0.97, -7.45, 29.53], [-3.96, -2.49, 29.77], [-5.68, -4.91, 29.55], [-6.65, -8.49, 28.35], [-4.49, -3.64, 28.07], [-1.62, -5.02, 28.03], [-2.16, -3.2, 27.98], [0.24, -4.7, 27.88], [-3.51, -5.45, 27.86], [-4.91, -7.95, 27.94], [-7.81, -2.92, 44.2], [-3.36, -9.36, 44.31], [-0.52, -10.5, 44.3], [-1.16, -8.74, 44.42], [1.3, -10.31, 44.53], [-2.26, -11.13, 44.58], [-6.03, -2.38, 44.47], [-6.52, -11.15, 42.91], [-5.39, -0.96, 42.91], [-2.06, -2.16, 42.82], [-2.4, -0.3, 42.75], [-0.11, -1.84, 42.93], [-2.89, -8.17, 42.58], [-4.59, -10.61, 42.91], [-8.17, -2.65, 41.15], [-3.84, -9.43, 41.14], [-0.46, -10.67, 41.14], [-0.7, -8.77, 41.16], [1.52, -10.3, 41.2], [-2.38, -11.05, 41.18], [-6.29, -2.08, 41.17], [-6.52, -11.11, 39.51], [-5.4, -0.93, 39.51], [-2.09, -2.19, 39.51], [-2.44, -0.31, 39.51], [-0.17, -1.78, 39.51], [-2.9, -8.26, 39.51], [-4.62, -10.57, 39.51], [-8.16, -2.63, 37.86], [-3.77, -9.41, 37.86], [-0.46, -10.67, 37.86], [-0.8, -8.79, 37.86], [1.47, -10.26, 37.86], [-2.36, -11.09, 37.86], [-6.25, -2.09, 37.86], [-6.52, -11.11, 36.2], [-5.4, -0.93, 36.2], [-2.09, -2.19, 36.2], [-2.44, -0.31, 36.2], [-0.17, -1.78, 36.2], [-2.9, -8.26, 36.2], [-4.62, -10.57, 36.2], [-8.16, -2.63, 34.54], [-3.77, -9.41, 34.54], [-0.46, -10.67, 34.54], [-0.8, -8.79, 34.54], [1.47, -10.26, 34.54], [-2.36, -11.09, 34.54], [-6.25, -2.09, 34.54], [-6.52, -11.11, 32.88], [-5.4, -0.93, 32.88], [-2.09, -2.19, 32.89], [-2.44, -0.31, 32.89], [-0.17, -1.78, 32.89], [-2.9, -8.26, 32.88], [-4.62, -10.57, 32.88], [-8.16, -2.66, 31.25], [-3.81, -9.43, 31.27], [-0.46, -10.68, 31.23], [-0.71, -8.79, 31.24], [1.51, -10.27, 31.22], [-2.36, -11.08, 31.2], [-6.29, -2.08, 31.24], [-6.51, -11.15, 29.57], [-5.43, -0.98, 29.5], [-2.06, -2.17, 29.56], [-2.34, -0.26, 29.58], [-0.14, -1.82, 29.52], [-2.88, -8.22, 29.77], [-4.59, -10.61, 29.52], [-8.02, -2.84, 28.1], [-3.41, -9.44, 28.1], [-0.42, -10.45, 27.99], [-1.06, -8.69, 27.94], [1.47, -10.25, 27.92], [-2.2, -11.15, 27.86], [-6.16, -2.35, 27.96]], "largest_force_eV_per_A": 0.056}, "run_times": ["structure search with the learned potential PET-MAD and D3 (262 atoms): 1,217 s on 16 vCPUs (AMD EPYC).", "r²SCAN+rVV10 potentials and edges of a bulk crystal in our DFT code, 2 runs (3 to 7 atoms): 7 to 10 s each on 16 vCPUs (AMD EPYC).", "HSE06 band edges of a bulk crystal in our DFT code, 2 runs (3 to 7 atoms): 6 to 10 s each on 16 vCPUs (AMD EPYC).", "r²SCAN+rVV10 relaxation of a slab in our DFT code, 3 runs (108 to 262 atoms): 144 to 935 s each on 16 vCPUs (AMD EPYC, Intel Xeon).", "r²SCAN+rVV10 single point of a slab in our DFT code (262 atoms): 323 s on 60 vCPUs (Intel Xeon).", "r²SCAN+rVV10 single point of a slab in our DFT code, 2 runs (108 to 154 atoms): 81 to 86 s each on 16 vCPUs (Intel Xeon)."]}